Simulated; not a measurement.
{"formula": "Sr2ZnSb2", "space_group": "Ibam", "property": "band gap", "method": {"name": "HSE06, without phonons or spin–orbit coupling, but for the values that name the coupling", "program": "dft"}, "notes": ["The change that spin–orbit coupling makes to the gap is from HSE06 made self-consistent with it.", "The gap with the coupling is the one to compare with measurement.", "In our tests on 16 gaps under 4 eV, HSE06 with the coupling was 0.2 eV narrower than measured on average, and it can be 1 eV narrower in an ionic crystal.", "Coordinates of k are in the reciprocal axes of the conventional cell."], "structure": {"cell": {"a": 6.893, "b": 13.542, "c": 6.742}, "sites": [["Sr", "8j", 0.2038, 0.3632, 0], ["Zn", "4a", 0, 0, 0.25], ["Sb", "8j", 0.2153, 0.1156, 0]], "relaxed_in": "r²SCAN+rVV10", "starting_structure": "a guess, made by putting other elements into another crystal's structure, and relaxing or resizing it with learned potentials"}, "values": {"band_gap_eV": 0.43, "gap_type": "indirect", "valence_top_at": "Γ", "conduction_bottom_at": "zone-boundary point k = (0, 1, 0)", "least_direct_gap_eV": 0.91, "least_direct_gap_at": "zone-boundary point k = (0, 1, 0)", "band_gap_with_spin_orbit_eV": 0.2, "least_direct_gap_with_spin_orbit_eV": 0.72}, "ground_state": {"method": "r²SCAN+rVV10", "program": "dft", "energy_above_hull_meV_per_atom": 0, "band_gap_eV": 0.18, "band_gap_with_spin_orbit_eV": 0.0, "magnetic_order": "none"}, "notes_on_the_results": {"on_the_method": {"known_error": "In our tests on 27 semiconductors to which it gave under 1 eV, HSE06 missed the measured gap by 0.2 eV on average."}}, "run_times": {"this_property": ["HSE06 single point, 2 runs (10 atoms): 9 s (16 k-points) and 17 s (48 k-points) on 16 vCPUs (AMD EPYC).", "HSE06 single point with band energies (10 atoms, 48 k-points, bands at 4 k-points): 29 s on 16 vCPUs (AMD EPYC).", "HSE06+SOC single point (10 atoms, 16 k-points): 51 s on 16 vCPUs (AMD EPYC).", "Together these used 28 vCPU-minutes."]}}